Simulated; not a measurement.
{"material": "amorphous As₂₁S₇₉", "family": "chalcogenide glasses", "design": {"Ge": 0, "As": 21, "Sb": 0, "Si": 0, "Ga": 0, "chalcogens": {"S": 100}}, "nominal_atomic_percent": {"As": 21, "S": 79.0}, "method": "One small cell of this glass, which a learned potential quenched from the melt. r²SCAN-D3 in the DFT code relaxed the atoms without spin, in a cell whose volume the potential had set, and HSE06 was run on the result. A gap lies between a cell's highest filled and lowest empty levels at Γ. The gap without tail states leaves about four orbitals per hundred atoms out of each band. The formation energy is from the elements' crystals, with no correction. The quench is many orders of magnitude faster than any real melt's, and the glass has no hydrogen or pores, so a deposited film may be denser or lighter. This composition may crystallise or unmix when it is really melted. In tests r²SCAN-D3 lowered the potential's resting cells by 20 to 75 meV/atom, so the potential's structures are approximate.", "check_against_measurements": "None of these values has been checked against measurements.", "atoms_in_the_cell": {"As": 16, "S": 62}, "shows_crystalline_order": false, "formation_energy_ev_per_atom": 0.023, "r2scan_gap_ev": 0.092, "r2scan_gap_without_tail_states_ev": 2.228, "hse06_gap_ev": 0.156, "hse06_gap_without_tail_states_ev": 2.887, "relaxation": {"converged": true, "steps": 43, "energy_change_ev": -3.584, "largest_force_left_ev_per_angstrom": 0.049}, "structure_from_the_learned_potential": {"cubic_cell_side_angstrom": 12.895, "positions_angstrom": {"As": [[2.704, 6.965, 3.705], [5.393, 7.583, 6.592], [2.315, 4.914, 1.34], [10.454, 9.74, 8.734], [12.291, 3.635, 11.231], [12.205, 0.74, 12.634], [11.641, 5.408, 1.165], [2.914, 8.726, 8.529], [11.81, 9.117, 5.492], [4.839, 1.448, 4.242], [3.492, 3.114, 8.567], [2.749, 8.187, 11.554], [5.073, 12.15, 6.522], [5.544, 1.044, 10.588], [7.95, 2.551, 12.69], [11.695, 5.69, 5.323]], "S": [[1.87, 3.502, 7.008], [4.092, 4.233, 11.685], [12.168, 10.298, 7.387], [11.617, 4.307, 7.185], [0.973, 6.109, 0.034], [8.415, 11.736, 2.251], [3.287, 6.958, 7.129], [1.257, 7.908, 9.869], [5.884, 5.161, 11.415], [1.59, 10.739, 0.52], [3.879, 6.502, 1.835], [2.738, 9.842, 1.968], [0.5, 4.615, 8.095], [7.839, 7.893, 9.915], [3.567, 0.448, 2.599], [6.974, 3.675, 1.537], [10.7, 10.022, 12.13], [10.625, 0.954, 1.409], [0.633, 12.715, 3.945], [8.237, 9.696, 2.621], [9.565, 6.436, 5.744], [3.591, 1.07, 6.066], [5.754, 5.939, 5.032], [2.644, 10.492, 11.677], [3.36, 1.069, 11.272], [10.47, 11.934, 2.15], [2.337, 1.362, 9.54], [3.681, 10.475, 5.698], [0.078, 7.311, 6.218], [5.378, 11.696, 10.117], [9.634, 8.464, 5.856], [5.628, 4.239, 6.134], [9.226, 6.62, 9.187], [7.225, 11.352, 9.294], [10.593, 4.861, 12.134], [6.918, 10.53, 7.479], [6.32, 0.971, 12.709], [8.26, 5.234, 1.862], [11.944, 8.415, 12.65], [12.778, 0.784, 5.587], [9.096, 1.157, 7.787], [7.241, 3.754, 10.813], [4.972, 9.125, 4.899], [1.303, 5.201, 3.384], [4.49, 8.235, 10.073], [10.874, 7.556, 1.327], [0.346, 2.706, 0.171], [9.938, 4.368, 2.592], [11.598, 10.75, 10.455], [7.049, 9.471, 12.525], [7.998, 7.705, 11.982], [2.825, 4.673, 10.118], [1.709, 1.25, 2.904], [11.17, 1.683, 10.856], [6.551, 9.146, 1.574], [7.595, 3.828, 6.747], [10.916, 1.478, 5.072], [9.592, 0.238, 6.015], [6.185, 12.557, 4.623], [11.039, 7.573, 9.295], [7.22, 1.944, 7.518], [1.337, 8.639, 2.918]]}}, "structure_relaxed_by_dft": {"cubic_cell_side_angstrom": 12.895, "positions_angstrom": {"As": [[2.648, 7.302, 3.196], [5.653, 8.541, 6.157], [2.059, 4.724, 1.39], [10.178, 9.511, 9.499], [12.057, 3.151, 11.418], [12.114, 0.115, 12.648], [11.236, 4.584, 1.491], [3.821, 8.783, 8.765], [11.178, 9.454, 6.035], [4.695, 2.134, 3.76], [3.577, 2.961, 8.743], [2.32, 8.115, 11.36], [5.381, 0.166, 6.227], [5.709, 0.369, 10.152], [7.746, 1.903, 12.327], [11.798, 5.889, 5.738]], "S": [[2.376, 4.247, 7.288], [3.685, 3.133, 12.088], [11.429, 10.627, 7.942], [12.011, 4.666, 7.755], [0.541, 5.282, 12.747], [8.772, 11.196, 3.292], [3.644, 7.709, 6.77], [1.667, 9.084, 9.371], [5.275, 4.424, 12.211], [2.153, 10.848, 0.219], [3.477, 6.521, 1.213], [2.115, 10.465, 2.247], [0.958, 5.33, 8.33], [7.663, 6.99, 10.035], [3.505, 0.554, 2.573], [7.027, 2.482, 1.518], [10.887, 9.538, 12.846], [10.144, 0.132, 0.949], [0.671, 0.258, 4.394], [8.402, 9.249, 2.665], [9.638, 6.621, 5.503], [3.763, 1.802, 5.788], [6.378, 6.862, 4.697], [3.674, 9.766, 12.262], [3.443, 0.08, 10.372], [10.558, 11.938, 2.7], [2.778, 0.746, 8.562], [3.967, 11.29, 5.622], [12.736, 7.803, 6.406], [6.295, 11.153, 9.445], [9.351, 8.266, 6.676], [5.599, 5.157, 5.459], [9.448, 6.147, 9.41], [8.003, 11.774, 8.466], [10.195, 4.048, 12.497], [7.759, 11.576, 6.511], [6.147, 0.224, 12.345], [7.589, 4.414, 1.882], [11.888, 7.627, 0.033], [0.146, 1.815, 5.602], [9.224, 2.444, 7.347], [6.756, 3.579, 11.076], [5.026, 9.98, 4.498], [1.186, 5.602, 3.381], [4.0, 7.058, 10.273], [10.778, 6.869, 1.562], [0.184, 2.148, 0.234], [9.335, 4.377, 2.934], [11.651, 10.269, 11.14], [7.474, 9.197, 12.325], [7.628, 7.075, 12.067], [2.453, 3.739, 10.547], [1.573, 1.166, 2.732], [11.154, 1.022, 10.855], [6.808, 9.328, 1.317], [6.562, 4.776, 7.282], [11.29, 2.572, 4.766], [9.738, 1.505, 5.559], [6.369, 0.683, 4.256], [11.025, 7.396, 9.786], [7.201, 2.822, 7.373], [1.0, 8.781, 2.591]]}}, "run_times": ["a learned potential's quench at 0.5 K/ps in LAMMPS, 4 melts to a run, 4 runs (400 atoms): 3,907 to 7,066 s each on 4 vCPUs (AMD EPYC, Intel Xeon).", "a learned potential's quench of 6 small cells in LAMMPS (78 atoms): 296 s on 4 vCPUs (Intel Xeon).", "r²SCAN-D3 relaxation, 6 runs (77 to 83 atoms): 158 to 377 s each on 16 vCPUs (AMD EPYC, Intel Xeon).", "r²SCAN-D3 single point, 6 runs (77 to 83 atoms): 6 to 18 s each on 16 vCPUs (AMD EPYC, Intel Xeon).", "HSE06 single point, 6 runs (77 to 83 atoms): 15 to 34 s each on 16 vCPUs (AMD EPYC, Intel Xeon)."]}